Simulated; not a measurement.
{"formula": "RaAgF4", "space_group": "I4/mcm", "property": "a calculation that gave no result", "of": {"calculation": "magnetocrystalline anisotropy", "settings": {"functional": "r2SCAN", "self-consistent": false}}, "method": {"name": "magnetocrystalline anisotropy, for the crystal as relaxed in r²SCAN", "program": "dft"}, "notes": ["The remaining notes are on the crystal's structure and ground state.", "Nearly all the compounds of Ra from which the hull is built are copies of like elements' compounds, so a missing competing phase is likelier than usual.", "r²SCAN can choose the wrong magnetic order, or give one to a crystal that really has none."], "caution": "The crystal's structure or ground state is in some doubt; see the notes after the results.", "structure": {"cell": {"a": 6.242, "c": 11.637}, "sites": [["Ag", "4d", 0, 0.5, 0], ["Ra", "4a", 0, 0, 0.25], ["F", "16l", 0.1713, 0.6713, 0.1234]], "relaxed_in": "r²SCAN", "starting_structure": "a guess, made by putting other elements into another crystal's structure, with its cell estimated from like compounds, by learned potentials and a fit to DFT's volumes"}, "ground_state": {"method": "r²SCAN", "program": "dft", "energy_above_hull_meV_per_atom": 8, "magnetic_order": "antiferromagnetic"}, "notes_on_the_results": {"notes": ["The anisotropy is not settled, since the spins' response to spin–orbit coupling could not be solved in second variation. Self-consistent runs, which don't need that response, weren't made.", "The remaining notes are on the crystal's structure and ground state.", "Without a U, the gap in r²SCAN of a compound with moments on an open d shell can be several times too narrow."]}, "run_times": {"this_calculation": ["r²SCAN single point with force-theorem magnetic anisotropy, stopped by an error (24 atoms, 18 k-points, spin-polarised): 28 s on 16 vCPUs (Intel Xeon).", "r²SCAN single point (24 atoms, 18 k-points, spin-polarised): 91 s on 4 vCPUs (Intel Xeon).", "pymatgen, Ewald sums of magnetic dipoles: 1 s on 4 vCPUs (AMD EPYC).", "Together these used 14 vCPU-minutes."]}}